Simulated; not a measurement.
{"formula": "La3Ni2Ru4", "space_group": "P-1", "property": "Bader charges", "method": {"name": "r²SCAN, with Bader's analysis of the density", "program": "our DFT code", "known_error": "In our tests on over 100 crystals, our DFT code's and VASP's mean charges of an element differed by 0.01 e in the median, and by about 0.3 e at most, in perchlorates, where our DFT code's match a calculation with all the electrons."}, "notes": ["Sites are numbered by element in the order of the structure's list, and are given only where an element's atoms differ by 0.05 e or more.", "A Bader charge is not an oxidation state: in a salt it's usually smaller, and in an alloy it also counts how the atoms share the space.", "Our own script averages the atoms' charges, and gives any maximum of the density on a bond between two like atoms of a non-metal or metalloid to those atoms.", "Electrons between the atoms, as in an electride, count as an atom's unless the density has a maximum there."], "values": {"mean_charges_e": {"La": 1.24, "Ni": -0.47, "Ru": -0.7}, "charges_of_unlike_sites_e": {"Ru1": -0.71, "Ru2": -0.69, "Ru3": -0.65, "Ru4": -0.71, "Ru5": -0.73}, "mean_basin_volumes_Å3": {"La": 19.4, "Ni": 14.7, "Ru": 18.6}}, "structure": {"cell": {"a": 5.319, "b": 5.418, "c": 13.002, "alpha": 89.06, "beta": 85.6, "gamma": 60.11}, "sites": [["La", "2i", 0.161, 0.1725, 0.5413], ["La", "2i", 0.1749, 0.1593, 0.7942], ["La", "2i", 0.4949, 0.5044, 0.8753], ["Ni", "1a", 0, 0, 0], ["Ni", "1c", 0, 0.5, 0], ["Ni", "2i", 0.3349, 0.8315, 0.3326], ["Ru", "1d", 0.5, 0, 0], ["Ru", "1h", 0.5, 0.5, 0.5], ["Ru", "2i", 0.1632, 0.6671, 0.6687], ["Ru", "2i", 0.1652, 0.1634, 0.1624], ["Ru", "2i", 0.3335, 0.333, 0.3317]], "relaxed_in": "r²SCAN", "starting_structure": "a guess, made by putting other elements into another crystal's structure, and relaxing or resizing it with learned potentials"}, "ground_state": {"method": "r²SCAN", "program": "our DFT code", "energy_above_hull_meV_per_atom": 4, "magnetic_order": "none"}, "run_times": {"this_property": ["Our DFT code, r²SCAN single point with Bader charges (18 atoms, 288 k-points): 88 s on 16 vCPUs (AMD EPYC)."]}}